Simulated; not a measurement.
{"series": "Diffusion of Pb along grain boundaries of Rh (fcc)", "what_changes": "the boundary", "about": "These values are gathered from the members' own records, and the series may have further members that aren't given here. A pair of members is compared in the methods that have both. The methods disagree on it if two put it in opposite orders, each by more than any stated margin, and it's otherwise too close to tell if one is within that margin. Signs are counted likewise. A percentage is null where the mean size is within the margin. Agreement between methods doesn't show that they're right.", "quantities": [{"quantity": "activation energy in the easiest direction, in eV", "methods_and_checks": ["r²SCAN forms and saddles in the DFT code, from a learned potential's search, with the other methods as single points on those structures, scaled to their own lattices. They're at 0 K, with one defect in a small periodic cell. Each activation energy counts from the lowest state in its own cell, so a boundary that binds the mover can have a higher one than the crystal and still carry more. H, B, C, N and O were made to travel only as interstitials. This sort missed its lab check, of activation energies in metals. Differences between guests in one metal were off by 0.41 eV, or 148% of their measured size. Differences between metals' self-diffusion were off by 0.50 eV, or 54% of their measured size. Most guests' measurements are of the triple product, which includes segregation, and were compared with the route's top over the guest in the perfect crystal. The median of three of our higher-energy boundaries stood for a polycrystal. Each was taken in its easiest direction, though a real polycrystal needs the harder ones too."], "members": [{"member": "Σ11 (113)[1-10] symmetric tilt boundary", "r²SCAN": 2.39, "PBEsol": 2.63, "RPBE": 2.21}, {"member": "Σ5 (210)[001] symmetric tilt boundary", "note": "For Pb in place of Rh, with one Rh vacancy, at the boundary: in this narrow cell it can travel through its periodic image, by a closed row of displaced atoms or by leaving a part of itself behind, which is no lone defect's route. Such forms, and the hops whose proposed paths do so, were set aside. ", "r²SCAN": 2.18, "PBEsol": 2.34, "RPBE": 2.01}, {"member": "Σ5 (310)[001] symmetric tilt boundary", "r²SCAN": 2.15, "PBEsol": 2.33, "RPBE": 1.99}], "agreement": {"margin": 0.05, "all methods": {"on_each_member's_sign": {"agree": 3, "disagree": 0}, "on_each_pair's_order": {"agree": 2, "disagree": 0, "too_close_to_tell": 1}}, "PBEsol against r²SCAN": {"on_each_member's_sign": {"agree": 3, "disagree": 0}, "on_each_pair's_order": {"agree": 2, "disagree": 0, "too_close_to_tell": 1}, "mean_difference": 0.193, "mean_absolute_difference_as_percent_of_the_mean_size": 8.6, "mean_absolute_difference_in_changes_between_members_as_percent_of_their_mean_size": 33.3}, "RPBE against r²SCAN": {"on_each_member's_sign": {"agree": 3, "disagree": 0}, "on_each_pair's_order": {"agree": 2, "disagree": 0, "too_close_to_tell": 1}, "mean_difference": -0.17, "mean_absolute_difference_as_percent_of_the_mean_size": 7.6, "mean_absolute_difference_in_changes_between_members_as_percent_of_their_mean_size": 8.3}}}, {"quantity": "segregation energy of the lowest state, in eV (negative where it's bound)", "methods_and_checks": ["r²SCAN forms and saddles in the DFT code, from a learned potential's search, with the other methods as single points on those structures, scaled to their own lattices. They're at 0 K, with one defect in a small periodic cell. Each activation energy counts from the lowest state in its own cell, so a boundary that binds the mover can have a higher one than the crystal and still carry more. H, B, C, N and O were made to travel only as interstitials. This sort missed its lab check, of activation energies in metals. Differences between guests in one metal were off by 0.41 eV, or 148% of their measured size. Differences between metals' self-diffusion were off by 0.50 eV, or 54% of their measured size. Most guests' measurements are of the triple product, which includes segregation, and were compared with the route's top over the guest in the perfect crystal. The median of three of our higher-energy boundaries stood for a polycrystal. Each was taken in its easiest direction, though a real polycrystal needs the harder ones too."], "members": [{"member": "Σ11 (113)[1-10] symmetric tilt boundary", "r²SCAN": -0.49, "PBEsol": -0.51, "RPBE": -0.46}, {"member": "Σ5 (210)[001] symmetric tilt boundary", "note": "For Pb in place of Rh, with one Rh vacancy, at the boundary: in this narrow cell it can travel through its periodic image, by a closed row of displaced atoms or by leaving a part of itself behind, which is no lone defect's route. Such forms, and the hops whose proposed paths do so, were set aside. ", "r²SCAN": -1.13, "PBEsol": -1.2, "RPBE": -1.1}, {"member": "Σ5 (310)[001] symmetric tilt boundary", "r²SCAN": -1.05, "PBEsol": -1.15, "RPBE": -1.03}], "agreement": {"margin": 0.05, "all methods": {"on_each_member's_sign": {"agree": 3, "disagree": 0}, "on_each_pair's_order": {"agree": 2, "disagree": 0, "too_close_to_tell": 1}}, "PBEsol against r²SCAN": {"on_each_member's_sign": {"agree": 3, "disagree": 0}, "on_each_pair's_order": {"agree": 2, "disagree": 0, "too_close_to_tell": 1}, "mean_difference": -0.0633, "mean_absolute_difference_as_percent_of_the_mean_size": 7.1, "mean_absolute_difference_in_changes_between_members_as_percent_of_their_mean_size": 12.5}, "RPBE against r²SCAN": {"on_each_member's_sign": {"agree": 3, "disagree": 0}, "on_each_pair's_order": {"agree": 3, "disagree": 0}, "mean_difference": 0.0267, "mean_absolute_difference_as_percent_of_the_mean_size": 3.0, "mean_absolute_difference_in_changes_between_members_as_percent_of_their_mean_size": 1.6}}}, {"quantity": "activation energy in the easiest direction less the perfect crystal's, in eV", "methods_and_checks": ["r²SCAN forms and saddles in the DFT code, from a learned potential's search, with the other methods as single points on those structures, scaled to their own lattices. They're at 0 K, with one defect in a small periodic cell. Each activation energy counts from the lowest state in its own cell, so a boundary that binds the mover can have a higher one than the crystal and still carry more. H, B, C, N and O were made to travel only as interstitials. This sort missed its lab check, of activation energies in metals. Differences between guests in one metal were off by 0.41 eV, or 148% of their measured size. Differences between metals' self-diffusion were off by 0.50 eV, or 54% of their measured size. Most guests' measurements are of the triple product, which includes segregation, and were compared with the route's top over the guest in the perfect crystal. The median of three of our higher-energy boundaries stood for a polycrystal. Each was taken in its easiest direction, though a real polycrystal needs the harder ones too."], "members": [{"member": "Σ11 (113)[1-10] symmetric tilt boundary", "r²SCAN": -0.85, "PBEsol": -0.95, "RPBE": -0.79}, {"member": "Σ5 (210)[001] symmetric tilt boundary", "note": "For Pb in place of Rh, with one Rh vacancy, at the boundary: in this narrow cell it can travel through its periodic image, by a closed row of displaced atoms or by leaving a part of itself behind, which is no lone defect's route. Such forms, and the hops whose proposed paths do so, were set aside. ", "r²SCAN": -1.06, "PBEsol": -1.23, "RPBE": -0.99}, {"member": "Σ5 (310)[001] symmetric tilt boundary", "r²SCAN": -1.09, "PBEsol": -1.25, "RPBE": -1.01}], "agreement": {"margin": 0.05, "all methods": {"on_each_member's_sign": {"agree": 3, "disagree": 0}, "on_each_pair's_order": {"agree": 2, "disagree": 0, "too_close_to_tell": 1}}, "PBEsol against r²SCAN": {"on_each_member's_sign": {"agree": 3, "disagree": 0}, "on_each_pair's_order": {"agree": 2, "disagree": 0, "too_close_to_tell": 1}, "mean_difference": -0.143, "mean_absolute_difference_as_percent_of_the_mean_size": 14.3, "mean_absolute_difference_in_changes_between_members_as_percent_of_their_mean_size": 29.2}, "RPBE against r²SCAN": {"on_each_member's_sign": {"agree": 3, "disagree": 0}, "on_each_pair's_order": {"agree": 2, "disagree": 0, "too_close_to_tell": 1}, "mean_difference": 0.07, "mean_absolute_difference_as_percent_of_the_mean_size": 7.0, "mean_absolute_difference_in_changes_between_members_as_percent_of_their_mean_size": 8.3}}}, {"quantity": "activation energy of that mover's dilute flux in the easiest direction less the perfect crystal's, in eV (with the segregation energy counted)", "methods_and_checks": ["r²SCAN forms and saddles in the DFT code, from a learned potential's search, with the other methods as single points on those structures, scaled to their own lattices. They're at 0 K, with one defect in a small periodic cell. Each activation energy counts from the lowest state in its own cell, so a boundary that binds the mover can have a higher one than the crystal and still carry more. H, B, C, N and O were made to travel only as interstitials. This sort missed its lab check, of activation energies in metals. Differences between guests in one metal were off by 0.41 eV, or 148% of their measured size. Differences between metals' self-diffusion were off by 0.50 eV, or 54% of their measured size. Most guests' measurements are of the triple product, which includes segregation, and were compared with the route's top over the guest in the perfect crystal. The median of three of our higher-energy boundaries stood for a polycrystal. Each was taken in its easiest direction, though a real polycrystal needs the harder ones too."], "members": [{"member": "Σ11 (113)[1-10] symmetric tilt boundary", "r²SCAN": -1.34, "PBEsol": -1.46, "RPBE": -1.25}, {"member": "Σ5 (210)[001] symmetric tilt boundary", "note": "For Pb in place of Rh, with one Rh vacancy, at the boundary: in this narrow cell it can travel through its periodic image, by a closed row of displaced atoms or by leaving a part of itself behind, which is no lone defect's route. Such forms, and the hops whose proposed paths do so, were set aside. ", "r²SCAN": -2.19, "PBEsol": -2.43, "RPBE": -2.09}, {"member": "Σ5 (310)[001] symmetric tilt boundary", "r²SCAN": -2.14, "PBEsol": -2.4, "RPBE": -2.04}], "agreement": {"margin": 0.05, "all methods": {"on_each_member's_sign": {"agree": 3, "disagree": 0}, "on_each_pair's_order": {"agree": 2, "disagree": 0, "too_close_to_tell": 1}}, "PBEsol against r²SCAN": {"on_each_member's_sign": {"agree": 3, "disagree": 0}, "on_each_pair's_order": {"agree": 2, "disagree": 0, "too_close_to_tell": 1}, "mean_difference": -0.207, "mean_absolute_difference_as_percent_of_the_mean_size": 10.9, "mean_absolute_difference_in_changes_between_members_as_percent_of_their_mean_size": 16.5}, "RPBE against r²SCAN": {"on_each_member's_sign": {"agree": 3, "disagree": 0}, "on_each_pair's_order": {"agree": 2, "disagree": 0, "too_close_to_tell": 1}, "mean_difference": 0.0967, "mean_absolute_difference_as_percent_of_the_mean_size": 5.1, "mean_absolute_difference_in_changes_between_members_as_percent_of_their_mean_size": 1.2}}}]}